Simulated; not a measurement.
{"property": "how strain changes a point defect's energies", "host": "diamond", "formula": "C", "defect": "Cl on a site of C", "symbol": "Cl_C", "method": "Plane-wave PAW DFT, in a supercell of 256 sites with one k-point away from Γ, Gaussian smearing of 0.01 eV and no symmetry, at 0 K and without vibrations, dispersion or spin–orbit coupling. Each charge starts from its own lowest site, structure and spin, which a search of many sites, rebonded shapes and random moves had found in r²SCAN and HSE06, without strain. Other low shapes or spins were tried again here, and any that came lower was taken. HSE06 relaxed the atoms to 0.005 eV/Å without strain, and to 0.01 at each strain of the series. DD-r²SCAN and r²SCAN each moved the atoms again, without strain. Each method has its own lattice and elastic constants, and its cutoff's middle is 390 eV in HSE06, 450 eV in DD-r²SCAN and 450 eV in r²SCAN. DD-r²SCAN is a dielectric-dependent global hybrid on r²SCAN, whose 17.3% of exact exchange is the inverse of r²SCAN's optical permittivity. G₀W₀ gives only the slope of the host's gap, on r²SCAN's orbitals and lattice and among 6×6×6 k-points. Each relaxed cell was searched for lower electronic states, with an open shell's net spin held. A strained one starts from the unstrained structure and magnetic order, so another form may come lower under strain. Dipoles come from the stress less the perfect supercell's, averaged over the defect's own symmetry. Charged formation energies have Kumagai and Oba's correction, with r²SCAN's static permittivity and its slope in the strain. Their dipoles take the band edge's own slope, in place of the program's estimated offset.", "known_error": "Against measurements, and as a share of their mean size, HSE06 missed the volumes of 12 dopants in Si, Ge, GaAs and diamond by 20% on average, the pressure shifts of 16 levels in Si, Ge, GaAs and InP by 19%, and the traceless dipoles of 6 defects in Si and diamond by 26%, with every clear sign right. Most of those levels' shifts are largely the band's own. No other host was checked, and so no oxide or nitride.", "definitions": "Strain and stress are positive in tension. The conventional cell's a lies along x and its b in the plane of x and y, and tensors are listed as xx, yy, zz, yz, xz and xy. The elastic dipole is minus the formation energy's slope in the strain, with the atoms' chemical potentials fixed. The relaxation volume is that energy's slope in the pressure, where 1 Å³ is 6.24 meV/GPa. It's the crystal's change of volume at a fixed number of sites. An atom's listed neighbours are only its nearest, and may leave out bonds that are over about a tenth longer. A charged defect's values depend on where its electrons go, and have the Fermi level tied to the valence band's top unless they name the conduction band. Where a strain splits either edge, dipoles and slopes take its mean, while the series takes the highest valence state and the lowest conduction one. Under biaxial strain the crystal is a film on the named plane with a free face, and under uniaxial stress a bar along the named direction with free sides, both by linear elasticity. Slopes are for the printed orientation under each equivalent plane or direction. The series takes at each sign the one that lowers the energy most, as if the defect could turn. Each charge is oriented and turned by itself, so the difference of two charges' printed slopes needn't be a level's.", "notes": ["At the charge +1: Another spin lay close in the search, so the spin is uncertain.", "At the charge 0: Another spin lay close in the search, so the spin is uncertain.", "By the search it can also take the charge -2 and +2, at which it wasn't strained."], "host_crystal": {"space_group": "Fd-3m", "a_b_c_Å": {"HSE06": [3.545, 3.545, 3.545], "DD-r²SCAN": [3.546, 3.546, 3.546], "r²SCAN": [3.56, 3.56, 3.56]}, "volume_per_atom_Å3": {"HSE06": 5.57, "DD-r²SCAN": 5.57, "r²SCAN": 5.64}, "bulk_modulus_GPa": {"HSE06": 471, "DD-r²SCAN": 471, "r²SCAN": 451}, "elastic_constants_in_HSE06_GPa": {"C11": 1138, "C12": 137, "C44": 609}, "band_gap_eV": {"HSE06": 5.33, "DD-r²SCAN": 5.62, "r²SCAN": 4.36}, "gap_under_pressure_meV_per_GPa": {"HSE06": 5.3, "DD-r²SCAN": 5.4, "r²SCAN": 5.1, "G₀W₀": 6.2}, "dipole_to_add_per_unit_charge_for_the_conduction_band_in_HSE06_eV": [2.5, 2.5, 2.5, 0.0, 0.0, 0.0]}, "states": [{"charge": 1, "net_spin_μB": 2, "structure_in_HSE06": {"point_group_within_0.04_Å": "mm2", "in_words": "One Cl has 2 C at 1.68 Å and 1 C at 2.02 Å, and lies on a site of C, which in the perfect crystal has 4 neighbours at a mean 1.53 Å. The host's other largest moves are C by 0.40 Å and C by 0.40 Å. The largest moments, in μB, are 0.46 on C, 0.46 on C and 0.33 on Cl.", "nearest_atoms_Å": ["Cl 0.00 0.00 0.00", "C 1.00 0.92 -0.99", "C -0.99 0.92 1.00", "C -1.11 -1.26 -1.11", "C 1.12 -1.25 1.12"]}, "Bader_charges_and_volumes_in_HSE06": "Cl -0.06 e and 10.4 Å³", "elastic_dipole_eV": {"HSE06": [29.9, 37.1, 29.9, 0.0, 7.7, 0.0], "DD-r²SCAN": [30.5, 37.8, 30.5, 0.0, 8.0, 0.0], "r²SCAN": [29.7, 37.1, 29.7, 0.0, 7.6, 0.0]}, "relaxation_volume_Å3": {"HSE06": 11.0, "DD-r²SCAN": 11.2, "r²SCAN": 11.4}, "relaxation_volume_with_the_Fermi_level_at_the_conduction_band_Å3": {"HSE06": 11.8, "DD-r²SCAN": 12.1, "r²SCAN": 12.3}, "slopes_of_the_formation_energy": {"meV_per_%_of_biaxial_strain": {"(0 0 1), (1 0 0)": {"HSE06": -598, "DD-r²SCAN": -616, "r²SCAN": -604}, "(0 1 0)": {"HSE06": -508, "DD-r²SCAN": -526, "r²SCAN": -515}}, "meV_per_%_of_strain_under_uniaxial_stress": {"[1 1 0], [1 -1 0], [0 1 1], [0 1 -1]": {"HSE06": -296, "DD-r²SCAN": -305, "r²SCAN": -298}, "[1 0 -1]": {"HSE06": -174, "DD-r²SCAN": -180, "r²SCAN": -177}, "[1 0 1]": {"HSE06": -329, "DD-r²SCAN": -341, "r²SCAN": -331}}}}, {"charge": 0, "net_spin_μB": 3, "structure_in_HSE06": {"point_group_within_0.04_Å": "mm2", "in_words": "One Cl has 2 C at 1.72 Å and 2 C at 2.04 Å, and lies 0.28 Å from a site of C, which in the perfect crystal has 4 neighbours at a mean 1.53 Å. The host's other largest moves are C by 0.33 Å, C by 0.33 Å, C by 0.33 Å and C by 0.33 Å. The largest moments, in μB, are 0.64 on Cl, 0.44 on C, 0.44 on C and 0.23 on C.", "nearest_atoms_Å": ["Cl 0.00 0.00 0.00", "C 0.75 -1.09 -1.09", "C 0.75 1.09 1.09", "C -1.36 1.07 -1.07", "C -1.36 -1.07 1.07"]}, "Bader_charges_and_volumes_in_HSE06": "Cl -0.02 e and 10.4 Å³", "elastic_dipole_eV": {"HSE06": [30.3, 36.5, 36.5, 7.4, 0.0, 0.0], "DD-r²SCAN": [31.0, 37.3, 37.3, 7.3, 0.0, 0.0], "r²SCAN": [30.0, 36.4, 36.4, 7.1, 0.0, 0.0]}, "relaxation_volume_Å3": {"HSE06": 11.7, "DD-r²SCAN": 12.0, "r²SCAN": 12.2}, "slopes_of_the_formation_energy": {"meV_per_%_of_biaxial_strain": {"(0 0 1), (0 1 0)": {"HSE06": -580, "DD-r²SCAN": -600, "r²SCAN": -586}, "(1 0 0)": {"HSE06": -657, "DD-r²SCAN": -677, "r²SCAN": -663}}, "meV_per_%_of_strain_under_uniaxial_stress": {"[1 1 0], [1 -1 0], [1 0 -1], [1 0 1]": {"HSE06": -287, "DD-r²SCAN": -297, "r²SCAN": -289}, "[0 1 1]": {"HSE06": -400, "DD-r²SCAN": -409, "r²SCAN": -399}, "[0 1 -1]": {"HSE06": -250, "DD-r²SCAN": -261, "r²SCAN": -256}}}}, {"charge": -1, "net_spin_μB": 2, "structure_in_HSE06": {"point_group_within_0.04_Å": "mm2", "in_words": "One Cl has 2 C at 1.72 Å, and lies 0.42 Å from a site of C, which in the perfect crystal has 4 neighbours at a mean 1.53 Å. The host's other largest moves are C by 0.39 Å and C by 0.39 Å. The largest moments, in μB, are 0.41 on C, 0.41 on C and 0.39 on Cl.", "nearest_atoms_Å": ["Cl 0.00 0.00 0.00", "C 0.59 -1.15 -1.15", "C 0.59 1.15 1.15", "C -1.46 1.04 -1.04", "C -1.46 -1.04 1.04"]}, "Bader_charges_and_volumes_in_HSE06": "Cl -0.01 e and 10.2 Å³", "elastic_dipole_eV": {"HSE06": [23.2, 41.8, 41.8, 20.7, 0.0, 0.0], "DD-r²SCAN": [23.7, 42.9, 42.9, 20.7, 0.0, 0.0], "r²SCAN": [22.8, 42.0, 42.0, 20.2, 0.0, 0.0]}, "relaxation_volume_Å3": {"HSE06": 12.1, "DD-r²SCAN": 12.4, "r²SCAN": 12.7}, "relaxation_volume_with_the_Fermi_level_at_the_conduction_band_Å3": {"HSE06": 11.3, "DD-r²SCAN": 11.6, "r²SCAN": 11.8}, "slopes_of_the_formation_energy": {"meV_per_%_of_biaxial_strain": {"(0 0 1), (0 1 0)": {"HSE06": -549, "DD-r²SCAN": -571, "r²SCAN": -558}, "(1 0 0)": {"HSE06": -781, "DD-r²SCAN": -806, "r²SCAN": -791}}, "meV_per_%_of_strain_under_uniaxial_stress": {"[1 1 0], [1 -1 0], [1 0 -1], [1 0 1]": {"HSE06": -272, "DD-r²SCAN": -283, "r²SCAN": -275}, "[0 1 1]": {"HSE06": -595, "DD-r²SCAN": -608, "r²SCAN": -595}, "[0 1 -1]": {"HSE06": -178, "DD-r²SCAN": -189, "r²SCAN": -186}}}}], "levels": [{"transition": "(+1/0)", "above_the_valence_band_eV": {"HSE06": 2.7, "DD-r²SCAN": 2.77, "r²SCAN": 2.06}, "growth_of_its_distance_from_the_valence_band_meV_per_GPa": {"HSE06": 5, "DD-r²SCAN": 5, "r²SCAN": 5}, "growth_of_its_distance_from_the_conduction_band_meV_per_GPa": {"HSE06": 1, "DD-r²SCAN": 1, "r²SCAN": 0}}, {"transition": "(0/-1)", "above_the_valence_band_eV": {"HSE06": 3.98, "DD-r²SCAN": 4.21, "r²SCAN": 3.42}, "growth_of_its_distance_from_the_valence_band_meV_per_GPa": {"HSE06": 3, "DD-r²SCAN": 3, "r²SCAN": 3}, "growth_of_its_distance_from_the_conduction_band_meV_per_GPa": {"HSE06": 3, "DD-r²SCAN": 3, "r²SCAN": 2}}], "agreement_of_the_methods": "Each of the defect's volumes and slopes has 3 methods. Of the 21 that aren't close to zero, they agree on every sign, and their range is a median 3% of the largest size. They agree on the order of the charges' volumes.", "series_in_HSE06": {"hydrostatic_pressure": {"volume_change_%": [-1.5, 0.0, 1.5], "pressure_GPa": [7.27, 0.0, -6.85], "band_gap_eV": [5.365, 5.327, 5.29], "charge_+1": {"change_in_formation_energy_meV": [488, 0, -481], "the_same_at_the_conduction_band_meV": [526, 0, -518], "mean_distance_from_Cl_to_its_2_nearest_C_Å": [1.672, 1.68, 1.688]}, "charge_0": {"change_in_formation_energy_meV": [520, 0, -512], "mean_distance_from_Cl_to_its_2_nearest_C_Å": [1.712, 1.72, 1.728]}, "charge_-1": {"change_in_formation_energy_meV": [538, 0, -531], "mean_distance_from_Cl_to_its_2_nearest_C_Å": [1.715, 1.723, 1.732]}, "(+1/0)_above_the_valence_band_eV": [2.73, 2.697, 2.665], "(0/-1)_above_the_valence_band_eV": [4.0, 3.983, 3.965]}, "biaxial_strain_on_(0 0 1)_unless_another_is_named": {"strain_%": [-2.0, -1.0, 0.0, 1.0, 2.0], "stress_GPa": [-26.75, -12.89, 0.0, 11.97, 23.08], "volume_change_per_unit_strain": 1.76, "band_gap_eV": [5.068, 5.2, 5.327, 4.951, 4.59], "rise_of_the_valence_top_beyond_its_mean_slope_meV": [146, 69, 0, 130, 254], "what_spin–orbit_coupling_would_add_to_that_rise_meV": [0, 0, 0, -5, -5], "charge_+1": {"plane": ["(0 1 0)", "(0 1 0)", null, "(0 0 1)", "(0 0 1)"], "change_in_formation_energy_meV": [1152, 575, 0, -479, -981], "the_same_at_the_conduction_band_meV": [893, 448, 0, -855, -1718], "mean_distance_from_Cl_to_its_2_nearest_C_Å": [1.657, 1.668, 1.68, 1.688, 1.697]}, "charge_0": {"plane": ["(0 0 1)", "(0 0 1)", null, "(1 0 0)", "(1 0 0)"], "change_in_formation_energy_meV": [1132, 574, 0, -656, -1311], "mean_distance_from_Cl_to_its_2_nearest_C_Å": [1.705, 1.712, 1.72, 1.732, 1.744]}, "charge_-1": {"plane": ["(0 0 1)", "(0 0 1)", null, "(1 0 0)", "(1 0 0)"], "change_in_formation_energy_meV": [928, 473, 0, -908, -1807], "mean_distance_from_Cl_to_its_2_nearest_C_Å": [1.705, 1.714, 1.723, 1.735, 1.746]}, "(+1/0)_above_the_valence_band_eV": [2.677, 2.695, 2.697, 2.52, 2.367], "(0/-1)_above_the_valence_band_eV": [3.778, 3.883, 3.983, 3.73, 3.487]}, "uniaxial_stress_along_[1 1 0]_unless_another_is_named": {"strain_%": [-1.0, 0.0, 1.0], "stress_GPa": [-12.67, 0.0, 11.93], "volume_change_per_unit_strain": 0.87, "band_gap_eV": [5.246, 5.327, 5.129], "rise_of_the_valence_top_beyond_its_mean_slope_meV": [52, 0, 63], "what_spin–orbit_coupling_would_add_to_that_rise_meV": [-4, 0, -4], "charge_+1": {"direction": ["[1 0 -1]", null, "[1 0 1]"], "change_in_formation_energy_meV": [226, 0, -272], "the_same_at_the_conduction_band_meV": [145, 0, -470], "mean_distance_from_Cl_to_its_2_nearest_C_Å": [1.67, 1.68, 1.681]}, "charge_0": {"direction": ["[0 1 -1]", null, "[0 1 1]"], "change_in_formation_energy_meV": [243, 0, -397], "mean_distance_from_Cl_to_its_2_nearest_C_Å": [1.716, 1.72, 1.728]}, "charge_-1": {"direction": ["[0 1 -1]", null, "[0 1 1]"], "change_in_formation_energy_meV": [117, 0, -650], "mean_distance_from_Cl_to_its_2_nearest_C_Å": [1.721, 1.723, 1.732]}, "(+1/0)_above_the_valence_band_eV": [2.714, 2.697, 2.573], "(0/-1)_above_the_valence_band_eV": [3.857, 3.983, 3.729]}}, "run_times": ["r²SCAN relaxation and search for lower states of the perfect supercell, in the DFT code (256 atoms): 114 s on 8 vCPUs (AMD EPYC).", "r²SCAN relaxation, in the DFT code, 4 runs (256 atoms): 67 to 114 s each on 8 vCPUs (AMD EPYC).", "HSE06 relaxation and search for lower states of the perfect supercell, in the DFT code (256 atoms): 571 s on 8 vCPUs (AMD EPYC).", "HSE06 relaxation, in the DFT code, 4 runs (256 atoms): 12 to 21 s each on one H200.", "HSE06 relaxation and search for lower states, in the DFT code, 3 runs (256 atoms): 23 to 26 s each on one H200.", "HSE06 relaxations and searches for lower states under strain of the perfect supercell, in the DFT code, 5 runs (256 atoms): 37 to 60 s each on one H200.", "HSE06 relaxations and searches for lower states under strain of the perfect supercell, in the DFT code, 3 runs (256 atoms): 32 to 60 s each on one H100.", "HSE06 relaxations and searches for lower states under strain, in the DFT code, 3 runs (256 atoms): 112 to 121 s each on one H200.", "DD-r²SCAN relaxation and search for lower states of the perfect supercell, in the DFT code (256 atoms): 37 s on one H200.", "DD-r²SCAN relaxation and search for lower states, in the DFT code, 2 runs (256 atoms): 38 to 41 s each on one H200.", "DD-r²SCAN relaxation and search for lower states, in the DFT code (256 atoms): 43 s on one H100.", "r²SCAN relaxation and search for lower states, in the DFT code, 3 runs (256 atoms): 201 to 294 s each on 8 vCPUs (AMD EPYC)."]}